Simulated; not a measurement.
{"formula": "Lu6IrBr10", "space_group": "P-1", "property": "magnetic ground state among collinear orders", "method": {"name": "r²SCAN+rVV10", "program": "dft", "known_error": "On insulators without a U in our tests, it told rightly whether a magnet has a net moment or is an antiferromagnet in 124 of 135, missed measured ordered moments by 0.4 μB on average, and gave an order to 9 of 22 that really have none. Its competing phases and elements may have used any of our builds. Put on one zero, their energies agreed within 0.13 meV per atom in nine of ten, but about one magnetic run in fifty ended in another state."}, "notes": ["The moments are spins alone, and a site's is that within a sphere whose radius is about 0.4 of its atom's shortest bond.", "A label such as Lu1 counts that element's sites, in the structure's order.", "The values with spin–orbit coupling rest on a further run, with no atom moved and the spins started along c. All the others leave it out."], "caution": "Some of these results are doubtful; see the notes after them.", "values": {"magnetic_order": "ferromagnetic", "kind_of_order_is_decided_in_this_method": false, "net_moment_μB_per_formula_unit": 1.0, "magnetisation_T": 0.023, "site_moments_μB": {"Lu1": 0.05, "Lu2": 0.04, "Lu3": 0.03, "Ir": -0.04}, "with_spin_orbit": {"net_spin_moment_μB_per_formula_unit": 0.94}, "without_it_on_the_same_k_points": {"net_spin_moment_μB_per_formula_unit": 1.0}, "list_of_orders": [{"order": "parallel spins", "energy_meV_per_magnetic_atom": 0}, {"order": "no moments", "energy_meV_per_magnetic_atom": 11.7}]}, "structure": {"cell": {"a": 7.078, "b": 8.845, "c": 8.935, "alpha": 108.16, "beta": 97.14, "gamma": 105.39}, "sites": [["Lu", "2i", 0.0188, 0.6981, 0.9038], ["Lu", "2i", 0.1217, 0.0423, 0.7467], ["Lu", "2i", 0.3679, 0.1441, 0.1808], ["Ir", "1a", 0, 0, 0], ["Br", "2i", 0.0888, 0.3741, 0.8214], ["Br", "2i", 0.2082, 0.732, 0.6431], ["Br", "2i", 0.2652, 0.0847, 0.4658], ["Br", "2i", 0.3692, 0.4705, 0.2796], ["Br", "2i", 0.4457, 0.8196, 0.0893]], "relaxed_in": "r²SCAN+rVV10", "starting_structure": "a guess, made by putting other elements into another crystal's structure, and relaxing or resizing it with learned potentials"}, "ground_state": {"method": "r²SCAN+rVV10", "program": "dft", "energy_above_hull_meV_per_atom": 25}, "notes_on_the_results": {"notes": ["No state with opposed spins was obtained to compare with parallel ones, so the kind of order isn't decided.", "A rougher run with slight opposed spins ended close enough in energy to parallel spins that those may not be the lowest, so the kind of order isn't decided.", "By their coarse meshes of k-points, the list's energies can be several meV off.", "The pairs that Br bridges at over 140° are Lu–Br–Lu at 5.80 Å (173 to 175°) and 5.95 Å (175°), all parallel.", "This is the lowest state found from ten collinear starts. The list's distances and energies, per Lu or Ir atom, are from rougher runs with fewer k-points, on the structure relaxed from parallel spins. With the two compared states relaxed and with the full k-points, the best other state lies 10.5 meV per Lu or Ir atom higher. Most of the moment lies outside the spheres of the atoms that count as magnetic, so these energies aren't couplings between those atoms' spins. One rougher run, whose opposed spins are slight within the atomic spheres, ended 1.6 meV per Lu or Ir atom above parallel spins, and isn't counted among the other states. So parallel spins may lead by less or not at all.", "In r²SCAN+rVV10, a gap as narrow as this crystal's is often half the real one, or less."]}}